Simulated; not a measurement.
{"formula": "Li2SrCu2As2", "space_group": "R-3m", "property": "Bader charges", "method": {"name": "r²SCAN, with Bader's analysis of the density", "program": "our DFT code", "known_error": "In our tests on over 100 crystals, our DFT code's and VASP's mean charges of an element differed by 0.01 e in the median, and by about 0.3 e at most, in perchlorates, where our DFT code's match a calculation with all the electrons."}, "notes": ["A Bader charge is not an oxidation state: in a salt it's usually smaller, and in an alloy it also counts how the atoms share the space.", "Our own script averages the atoms' charges, and gives any maximum of the density on a bond between two like atoms of a non-metal or metalloid to those atoms.", "Electrons between the atoms, as in an electride, count as an atom's unless the density has a maximum there."], "structure": {"cell": {"a": 4.196, "c": 24.507}, "sites": [["Li", "6c", 0, 0, 0.1382], ["Sr", "3a", 0, 0, 0], ["Cu", "6c", 0, 0, 0.4279], ["As", "6c", 0, 0, 0.2461]], "relaxed_in": "r²SCAN", "starting_structure": "a guess, made by putting other elements into another crystal's structure, and relaxing or resizing it with learned potentials"}, "values": {"mean_charges_e": {"Li": 0.86, "Sr": 1.42, "Cu": -0.14, "As": -1.43}, "mean_basin_volumes_Å3": {"Li": 3.5, "Sr": 19.0, "Cu": 18.4, "As": 30.8}}, "ground_state": {"method": "r²SCAN", "program": "our DFT code", "energy_above_hull_meV_per_atom": 0, "magnetic_order": "none"}, "run_times": {"this_property": ["Our DFT code, r²SCAN single point with Bader charges (7 atoms, 722 k-points): 43 s on 4 vCPUs (Intel Xeon)."]}}